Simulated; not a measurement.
{"material": "Cm ScAl₃N₄(010) [wurtzite (11-20)] on R-3c Ga₂O₃(01-12)", "family": "junctions of semiconductors and insulators", "design": {"substrate": "Ga2O3 R-3c", "film": "ScAl3N4", "fit": 1}, "method": "One abrupt interface between two stoichiometric slabs in vacuum, at 0 K, with the film strained to the substrate. Indices are on the axes of each space group's standard setting. Each crystal was relaxed beforehand in r²SCAN+rVV10 in VASP. The learned potential PET-MAD ranked its faces and endings, and with D3 chose the arrangement, and but for magnetic metals and some other magnets set the film's thinning and inner displacements and each slab's far face, which DFT holds as they are. r²SCAN+rVV10 in our DFT code (PAW, 480 eV, dipole correction) relaxed up to 6 Å on each side of the interface, and the same atoms of each slab alone, for up to three pairs of endings. The values are those of the pair with the highest work of separation less the cost of its two cuts, which is the potential's less what the bare slabs gain in DFT. Band edges are those of the unstrained bulk crystals in HSE06, plus any spin–orbit shift from r²SCAN in VASP, lined up by the atoms' potentials in each slab's middle, and followed to the interface along any field there.", "check_against_measurements": {"summary": "The valence offsets were compared with published measurements on 103 pairs, whatever face was measured, and the conduction offsets on 40, many of them derived from measured gaps. They were 0.91 and 0.93 eV off (root mean square). Half of the valence offsets were within 0.38 eV, but 19 missed by over 1 eV, and the worst by 3.9 eV. Sorted afterwards, those with a face that is said to be made neutral by a partly filled plane, or with a warning of a field, did no better than predicting no change, and those with a gap of over 6 eV were about 1.2 eV off. The work and the dipole are unchecked. About a fifth of the library was added after this comparison: most of its magnets, ordered alloys and semimetals, every crystal of over 24 atoms, and those with Pr, Nd or a noble gas.", "properties": {"valence offset": {"bar": "missed, with a mean error in a change of 0.92 eV, against a bar of 0.35 and 1.76 for predicting no change", "least_change_taken_as_resolved": "0.95 eV"}, "conduction offset": {"bar": "missed, with a mean error in a change of 0.70 eV, against a bar of 0.35 and 1.42 for predicting no change", "least_change_taken_as_resolved": "0.95 eV"}}}, "known_limit": "Our DFT code often warns that a k-mesh, which is shifted off Γ, lacks the crystal's symmetry. For 107 bulk crystals with that warning, the HSE06 gaps were within 0.1 eV of VASP's. Its effect on the slabs is untested.", "warnings": ["ScAl₃N₄ is a small ordered cell, which stands for a crystal whose mixed atoms are usually disordered. Its gap and band edges may differ from a random one's by a few tenths of an eV.", "Nothing tests how far the two crystals would react in time, or whether this interface could be grown. Other faces, endings or oxygen contents can give very different values."], "substrate": {"formula": "Ga2O3", "space_group": "R-3c", "lattice_lengths_A": [4.985, 4.985, 13.421], "face": "(01-12)", "cells_in_the_ending": 1, "outer_planes_before_relaxing": "O₂, Ga₂ at 0.3 Å, O₂ at 1.1 Å, Ga₂ at 1.9 Å", "on_the_relaxed_bare_face": "each element's outermost atom lies at a depth of 0.0 Å for O and 0.4 Å for Ga", "hse06_gap_eV": 4.63, "r2scan_rvv10_gap_without_spin_orbit_coupling_eV": 3.53, "spin_orbit_coupling_included": true, "bare_ionisation_energy_eV": 8.15, "bare_electron_affinity_eV": 3.52}, "film": {"formula": "ScAl3N4", "space_group": "Cm", "lattice_lengths_A": [11.554, 3.202, 5.592], "face": "(010)", "cells_in_the_ending": 1, "outer_planes_before_relaxing": "ScAl₃N₄, ScAl₃N₄ at 1.6 Å", "on_the_relaxed_bare_face": "each element's outermost atom lies at a depth of 0.0 Å for Sc, 0.0 Å for N and 0.4 Å for Al", "note": "The lattice lengths are the unstrained crystal's, and the bare levels the strained film's.", "hse06_gap_eV": 5.04, "r2scan_rvv10_gap_without_spin_orbit_coupling_eV": 4.23, "spin_orbit_coupling_included": false, "bare_ionisation_energy_eV": 6.0, "bare_electron_affinity_eV": 0.96}, "fit": "1 cell of ScAl₃N₄(010) on 2 of Ga₂O₃(01-12), with [001] along [01-1-1], in 53.0 Å² and 196 atoms; the film is strained by −1.4% and −4.9% in the plane and +3.0% along its normal", "values": {"valence_offset_eV": 1.16, "conduction_offset_eV": 1.57, "work_of_separation_J_per_m2": 3.38, "shortest_distance_across_A": 1.82, "interface_dipole_eV": -0.99, "alignment": "staggered (type II), with the lower conduction edge in Ga₂O₃ and the higher valence edge in ScAl₃N₄"}, "standard_errors": {}, "definitions": {"valence_offset_eV": "The film's valence edge less the substrate's.", "conduction_offset_eV": "The film's conduction edge less the substrate's.", "work_of_separation_J_per_m2": "The energy to part the interface into two relaxed slabs, with the film still strained.", "shortest_distance_across_A": "The shortest distance between an atom of the substrate and one of the film.", "interface_dipole_eV": "How far joining raises the film's levels against the substrate's, from where a common vacuum level puts them."}, "search": ["the learned potential PET-MAD, with D3's dispersion, relaxed 32 placings, and has a work of separation of 3.45 J/m² for this one", "Ga₂O₃ ends, before relaxing and in one cell of its face, in O₂, Ga₂ at 0.3 Å, O₂ at 1.1 Å, Ga₂ at 1.9 Å", "ScAl₃N₄ ends, before relaxing and in one cell of its face, in ScAl₃N₄, ScAl₃N₄ at 1.6 Å", "ScAl₃N₄'s indices are on its ordered cell's axes, and its (010) is the (11-20) face of its parent wurtzite"], "other_endings": [], "bonding": "shortest distance across 1.82 Å (Al–O, the film's atom first); contacts within 1.17 times their covalent radii and 0.7 Å of both atoms' shortest: Al–O 5.7 per nm² at 1.82–1.85 Å, N–Ga 7.5 per nm² at 1.91–2.02 Å, Sc–O 1.9 per nm² at 2.00 Å", "structure": {"cell_A": [[0.0, 5.32, 0.0], [-9.971, 0.0, 0.0], [0.0, 0.0, 50.4]], "symbols": "O O Ga Ga O O Ga Ga O O O O Ga Ga O O Ga Ga O O O O Ga Ga O O Ga Ga O O O O Ga Ga O O Ga Ga O O O O Ga Ga O O Ga Ga O O O O Ga Ga O O Ga Ga O O O O Ga Ga O O Ga Ga O O O O Ga Ga O O Ga Ga O O O O Ga Ga O O Ga Ga O O O O Ga Ga O O Ga Ga O O Sc Al Al Al N N N N Sc Al Al Al N N N N Sc Al Al Al N N N N Sc Al Al Al N N N N Sc Al Al Al N N N N Sc Al Al Al N N N N Sc Al Al Al N N N N Sc Al Al Al N N N N Sc Al Al Al N N N N Sc Al Al Al N N N N Sc Al Al Al N N N N Sc Al Al Al N N N N", "substrate_atoms": 100, "positions_from_the_learned_potential_A": [[-4.25, 3.52, 6.92], [-3.22, 0.87, 6.92], [-2.67, 2.64, 7.35], [-9.79, 5.3, 7.35], [-0.96, 1.43, 7.91], [-1.53, 4.09, 7.91], [-0.04, 2.93, 8.72], [-2.45, 0.27, 8.72], [-3.27, 2.19, 9.16], [-4.2, 4.85, 9.15], [-1.72, 0.43, 10.51], [-0.77, 3.09, 10.51], [-9.97, 4.99, 10.88], [-2.49, 2.33, 10.88], [-3.47, 3.79, 11.64], [-4.01, 1.13, 11.64], [-2.49, 5.26, 12.4], [-0.0, 2.6, 12.4], [-0.76, 4.5, 12.74], [-1.74, 1.84, 12.74], [-4.23, 2.76, 14.17], [-3.25, 0.1, 14.17], [-2.49, 2.0, 14.5], [-0.0, 4.66, 14.5], [-0.98, 0.81, 15.27], [-1.51, 3.47, 15.27], [-0.0, 2.28, 16.03], [-2.49, 4.94, 16.03], [-3.25, 1.52, 16.37], [-4.23, 4.18, 16.37], [-1.74, 5.1, 17.8], [-0.76, 2.44, 17.8], [-0.0, 4.33, 18.13], [-2.49, 1.67, 18.13], [-3.47, 3.14, 18.92], [-4.0, 0.48, 18.92], [-2.5, 4.63, 19.68], [-9.97, 1.93, 19.64], [-0.78, 3.85, 19.99], [-1.74, 1.18, 20.03], [-4.23, 2.13, 21.45], [-3.25, 4.79, 21.49], [-2.47, 1.38, 21.79], [-9.97, 4.02, 21.7], [-0.94, 0.12, 22.62], [-1.51, 2.85, 22.56], [-9.92, 1.7, 23.33], [-2.54, 4.27, 23.31], [-3.11, 1.12, 23.64], [-4.4, 3.62, 23.66], [-9.24, 3.52, 6.92], [-8.21, 0.87, 6.92], [-7.65, 2.64, 7.35], [-4.81, 5.3, 7.35], [-5.94, 1.43, 7.91], [-6.52, 4.09, 7.91], [-5.03, 2.93, 8.72], [-7.43, 0.27, 8.72], [-8.26, 2.19, 9.16], [-9.19, 4.85, 9.15], [-6.71, 0.43, 10.51], [-5.75, 3.09, 10.51], [-4.98, 4.99, 10.88], [-7.48, 2.33, 10.88], [-8.46, 3.79, 11.64], [-8.99, 1.13, 11.64], [-7.48, 5.26, 12.4], [-4.99, 2.6, 12.4], [-5.74, 4.5, 12.74], [-6.72, 1.84, 12.74], [-9.21, 2.76, 14.17], [-8.23, 0.1, 14.17], [-7.48, 2.0, 14.5], [-4.99, 4.66, 14.5], [-5.97, 0.81, 15.27], [-6.5, 3.47, 15.27], [-4.99, 2.28, 16.03], [-7.48, 4.94, 16.03], [-8.23, 1.52, 16.37], [-9.21, 4.18, 16.37], [-6.72, 5.1, 17.8], [-5.74, 2.44, 17.8], [-4.99, 4.33, 18.13], [-7.48, 1.67, 18.13], [-8.46, 3.14, 18.89], [-8.99, 0.47, 18.89], [-7.48, 4.61, 19.64], [-4.98, 1.96, 19.67], [-5.74, 3.85, 19.99], [-6.72, 1.2, 19.98], [-9.23, 2.06, 21.38], [-8.22, 4.77, 21.4], [-7.48, 1.33, 21.73], [-5.01, 4.02, 21.74], [-5.98, 0.14, 22.46], [-6.5, 2.8, 22.54], [-4.97, 1.66, 23.31], [-7.45, 4.25, 23.3], [-8.13, 1.0, 23.61], [-9.24, 3.5, 23.42], [-4.77, 1.75, 43.48], [-6.99, 3.53, 42.9], [-9.56, 2.07, 43.06], [-2.14, 3.44, 43.01], [-5.24, 3.72, 43.23], [-7.75, 1.9, 43.12], [-0.4, 3.61, 43.43], [-2.83, 1.81, 43.13], [-9.73, 4.54, 41.74], [-2.18, 1.01, 41.6], [-4.65, 4.52, 41.65], [-7.17, 0.99, 41.58], [-0.29, 1.18, 41.61], [-2.71, 4.52, 41.58], [-5.32, 0.93, 41.72], [-7.66, 4.52, 41.53], [-4.7, 1.83, 40.01], [-7.1, 3.69, 39.92], [-9.65, 1.91, 39.96], [-2.19, 3.66, 39.93], [-5.2, 3.81, 39.97], [-7.71, 1.88, 39.95], [-0.33, 3.63, 40.02], [-2.64, 1.84, 39.93], [-9.67, 4.51, 38.32], [-2.1, 1.04, 38.32], [-4.66, 4.57, 38.32], [-7.19, 1.01, 38.32], [-0.21, 1.15, 38.32], [-2.73, 4.55, 38.32], [-5.34, 0.95, 38.32], [-7.6, 4.5, 38.32], [-4.68, 1.85, 36.67], [-7.09, 3.7, 36.67], [-9.65, 1.91, 36.67], [-2.2, 3.67, 36.67], [-5.19, 3.81, 36.67], [-7.71, 1.89, 36.67], [-0.36, 3.61, 36.67], [-2.62, 1.84, 36.67], [-9.67, 4.51, 35.02], [-2.1, 1.04, 35.02], [-4.66, 4.57, 35.02], [-7.19, 1.01, 35.02], [-0.21, 1.15, 35.02], [-2.73, 4.55, 35.02], [-5.34, 0.95, 35.02], [-7.6, 4.5, 35.02], [-4.68, 1.85, 33.38], [-7.09, 3.7, 33.38], [-9.65, 1.91, 33.38], [-2.2, 3.67, 33.38], [-5.19, 3.81, 33.38], [-7.71, 1.89, 33.38], [-0.36, 3.61, 33.38], [-2.62, 1.84, 33.38], [-9.67, 4.51, 31.73], [-2.1, 1.04, 31.73], [-4.66, 4.57, 31.73], [-7.19, 1.01, 31.73], [-0.21, 1.15, 31.73], [-2.73, 4.55, 31.73], [-5.34, 0.95, 31.73], [-7.6, 4.5, 31.73], [-4.68, 1.85, 30.07], [-7.09, 3.69, 30.1], [-9.65, 1.91, 30.08], [-2.2, 3.68, 30.1], [-5.2, 3.81, 30.09], [-7.72, 1.88, 30.09], [-0.35, 3.62, 30.08], [-2.62, 1.85, 30.1], [-9.66, 4.53, 28.43], [-2.12, 1.04, 28.46], [-4.66, 4.56, 28.44], [-7.19, 0.99, 28.45], [-0.24, 1.17, 28.43], [-2.72, 4.55, 28.47], [-5.34, 0.96, 28.41], [-7.6, 4.48, 28.47], [-4.75, 1.85, 26.73], [-7.11, 3.66, 26.83], [-9.66, 1.93, 26.78], [-2.16, 3.65, 26.86], [-5.21, 3.82, 26.79], [-7.73, 1.85, 26.81], [-0.31, 3.65, 26.76], [-2.7, 1.86, 26.86], [-9.76, 4.55, 25.04], [-2.22, 1.03, 25.25], [-4.57, 4.57, 25.19], [-7.25, 0.91, 25.23], [-0.39, 1.24, 25.18], [-2.63, 4.54, 25.3], [-5.41, 0.94, 25.02], [-7.65, 4.44, 25.28]], "relaxed_positions_A": [[-4.25, 3.52, 6.92], [-3.22, 0.87, 6.92], [-2.67, 2.64, 7.35], [-9.79, 5.3, 7.35], [-0.96, 1.43, 7.91], [-1.53, 4.09, 7.91], [-0.04, 2.93, 8.72], [-2.45, 0.27, 8.72], [-3.27, 2.19, 9.16], [-4.2, 4.85, 9.15], [-1.72, 0.43, 10.51], [-0.77, 3.09, 10.51], [-9.97, 4.99, 10.88], [-2.49, 2.33, 10.88], [-3.47, 3.79, 11.64], [-4.01, 1.13, 11.64], [-2.49, 5.26, 12.4], [0.0, 2.6, 12.4], [-0.76, 4.5, 12.74], [-1.74, 1.84, 12.74], [-4.23, 2.76, 14.17], [-3.25, 0.1, 14.17], [-2.49, 2.0, 14.5], [0.0, 4.66, 14.5], [-0.98, 0.81, 15.27], [-1.51, 3.47, 15.27], [0.0, 2.28, 16.03], [-2.49, 4.94, 16.03], [-3.25, 1.52, 16.37], [-4.23, 4.18, 16.37], [-1.74, 5.1, 17.8], [-0.76, 2.44, 17.8], [0.0, 4.33, 18.13], [-2.49, 1.67, 18.13], [-3.47, 3.14, 18.91], [-4.0, 0.48, 18.92], [-2.5, 4.62, 19.68], [-9.97, 1.93, 19.64], [-0.78, 3.85, 19.99], [-1.74, 1.18, 20.03], [-4.23, 2.14, 21.44], [-3.25, 4.79, 21.48], [-2.47, 1.38, 21.79], [-9.96, 4.02, 21.7], [-0.94, 0.12, 22.63], [-1.51, 2.85, 22.55], [-9.91, 1.7, 23.34], [-2.54, 4.27, 23.31], [-3.11, 1.11, 23.63], [-4.4, 3.62, 23.65], [-9.24, 3.52, 6.92], [-8.21, 0.87, 6.92], [-7.65, 2.64, 7.35], [-4.81, 5.3, 7.35], [-5.94, 1.43, 7.91], [-6.52, 4.09, 7.91], [-5.03, 2.93, 8.72], [-7.43, 0.27, 8.72], [-8.26, 2.19, 9.16], [-9.19, 4.85, 9.15], [-6.71, 0.43, 10.51], [-5.75, 3.09, 10.51], [-4.98, 4.99, 10.88], [-7.48, 2.33, 10.88], [-8.46, 3.79, 11.64], [-8.99, 1.13, 11.64], [-7.48, 5.26, 12.4], [-4.99, 2.6, 12.4], [-5.74, 4.5, 12.74], [-6.72, 1.84, 12.74], [-9.21, 2.76, 14.17], [-8.23, 0.1, 14.17], [-7.48, 2.0, 14.5], [-4.99, 4.66, 14.5], [-5.97, 0.81, 15.27], [-6.5, 3.47, 15.27], [-4.99, 2.28, 16.03], [-7.48, 4.94, 16.03], [-8.23, 1.52, 16.37], [-9.21, 4.18, 16.37], [-6.72, 5.1, 17.8], [-5.74, 2.44, 17.8], [-4.99, 4.33, 18.13], [-7.48, 1.67, 18.13], [-8.46, 3.14, 18.89], [-8.99, 0.48, 18.88], [-7.48, 4.61, 19.64], [-4.98, 1.96, 19.67], [-5.74, 3.85, 19.98], [-6.72, 1.2, 19.98], [-9.23, 2.06, 21.38], [-8.22, 4.77, 21.39], [-7.49, 1.33, 21.73], [-5.01, 4.02, 21.73], [-5.98, 0.15, 22.45], [-6.49, 2.8, 22.53], [-4.97, 1.66, 23.31], [-7.44, 4.25, 23.32], [-8.13, 0.98, 23.61], [-9.22, 3.5, 23.42], [-4.77, 1.75, 43.5], [-6.99, 3.53, 42.93], [-9.56, 2.07, 43.08], [-2.14, 3.45, 43.03], [-5.24, 3.72, 43.25], [-7.75, 1.9, 43.15], [-0.4, 3.61, 43.45], [-2.83, 1.81, 43.15], [-9.73, 4.54, 41.76], [-2.18, 1.02, 41.62], [-4.65, 4.52, 41.67], [-7.17, 0.99, 41.61], [-0.29, 1.18, 41.63], [-2.71, 4.52, 41.6], [-5.32, 0.93, 41.74], [-7.66, 4.52, 41.55], [-4.7, 1.83, 40.03], [-7.1, 3.69, 39.94], [-9.65, 1.92, 39.98], [-2.19, 3.66, 39.95], [-5.2, 3.81, 39.99], [-7.71, 1.88, 39.97], [-0.33, 3.63, 40.04], [-2.64, 1.84, 39.96], [-9.67, 4.51, 38.34], [-2.1, 1.04, 38.34], [-4.66, 4.57, 38.35], [-7.19, 1.02, 38.34], [-0.21, 1.15, 38.35], [-2.73, 4.55, 38.34], [-5.34, 0.95, 38.34], [-7.6, 4.5, 38.34], [-4.68, 1.85, 36.7], [-7.09, 3.7, 36.7], [-9.65, 1.91, 36.7], [-2.2, 3.68, 36.7], [-5.19, 3.81, 36.7], [-7.71, 1.89, 36.7], [-0.36, 3.61, 36.7], [-2.62, 1.84, 36.7], [-9.67, 4.51, 35.05], [-2.1, 1.04, 35.05], [-4.66, 4.57, 35.05], [-7.19, 1.02, 35.05], [-0.21, 1.15, 35.05], [-2.73, 4.55, 35.05], [-5.34, 0.95, 35.05], [-7.6, 4.5, 35.05], [-4.68, 1.85, 33.4], [-7.09, 3.7, 33.4], [-9.65, 1.91, 33.4], [-2.2, 3.68, 33.4], [-5.19, 3.81, 33.4], [-7.71, 1.89, 33.4], [-0.36, 3.61, 33.4], [-2.62, 1.84, 33.4], [-9.67, 4.51, 31.75], [-2.1, 1.04, 31.75], [-4.66, 4.57, 31.75], [-7.19, 1.02, 31.75], [-0.21, 1.15, 31.75], [-2.73, 4.55, 31.75], [-5.34, 0.95, 31.75], [-7.6, 4.5, 31.75], [-4.7, 1.85, 30.09], [-7.09, 3.69, 30.11], [-9.64, 1.91, 30.1], [-2.2, 3.68, 30.12], [-5.2, 3.82, 30.1], [-7.71, 1.88, 30.1], [-0.35, 3.62, 30.1], [-2.64, 1.85, 30.12], [-9.68, 4.54, 28.44], [-2.13, 1.05, 28.48], [-4.65, 4.56, 28.45], [-7.19, 0.99, 28.47], [-0.24, 1.18, 28.44], [-2.71, 4.55, 28.48], [-5.34, 0.95, 28.42], [-7.62, 4.49, 28.49], [-4.77, 1.86, 26.74], [-7.11, 3.67, 26.85], [-9.66, 1.94, 26.79], [-2.16, 3.65, 26.87], [-5.21, 3.83, 26.8], [-7.72, 1.85, 26.83], [-0.31, 3.66, 26.76], [-2.72, 1.87, 26.87], [-9.8, 4.55, 25.02], [-2.22, 1.04, 25.26], [-4.57, 4.57, 25.19], [-7.25, 0.9, 25.24], [-0.39, 1.25, 25.18], [-2.62, 4.54, 25.31], [-5.41, 0.94, 25.02], [-7.67, 4.44, 25.3]], "largest_force_eV_per_A": 0.047}, "run_times": ["structure search with the learned potential PET-MAD and D3 (196 atoms): 818 s on 16 vCPUs (AMD EPYC).", "r²SCAN+rVV10 potentials and edges of a bulk crystal in our DFT code, 2 runs (8 to 10 atoms): 4 to 5 s each on 16 vCPUs (AMD EPYC).", "HSE06 band edges of a bulk crystal in our DFT code, 2 runs (8 to 10 atoms): 7 to 8 s each on 16 vCPUs (AMD EPYC).", "r²SCAN+rVV10 relaxation of a slab in our DFT code, 3 runs (96 to 196 atoms): 56 to 584 s each on 16 vCPUs (AMD EPYC).", "r²SCAN+rVV10 single point of a slab in our DFT code, 3 runs (96 to 196 atoms): 21 to 383 s each on 16 vCPUs (AMD EPYC, Intel Xeon)."]}